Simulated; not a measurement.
{"property": "binding of a point defect to a dislocation", "host": "Ta", "host_structure": "bcc", "dislocation": "1/2⟨111⟩ screw dislocation", "burgers_vector": "1/2⟨111⟩, 2.84 Å long", "line": "⟨111⟩", "defect": "In in place of Ta", "series": ["Substitutes for Ta, and its vacancy, at the 1/2⟨111⟩ screw dislocation in Ta, by defect", "In in place of Ta at the dislocations of Ta, by dislocation", "Substitutional In at the 1/2⟨111⟩ screw dislocation in bcc elements, by host"], "definition": "The defect's energy in the perfect crystal less that at its best place found at the core, each over the same cell without it, so that a positive value means attraction. The defect is defined by the atoms added and removed, and may take any shape.", "cell": "A periodic cell of 405 atoms, 8.5 Å long along the line, has two straight dislocations of opposite sign. Each lies 20 Å from the nearest other, and the cell was strained to cancel its mean normal stresses across the line, which leaves shear stresses of up to 0.2 GPa. One dislocation takes the defect.", "method": "Plane-wave PAW DFT in our DFT code, at 0 K, with no vibrations or spin–orbit coupling. Every run has a cutoff of 330 eV (the middle of its fade, and below the program's default for many elements), with our DFT code's larger frozen core for Ta, and Gaussian smearing of 0.25 eV. PBEsol relaxed the structures, at its own lattice. The values in r²SCAN and RPBE are single points on those, scaled to each one's own volume. Each supercell's energy follows our DFT code's search for lower electronic states, magnetic ones included. The reference is a perfect supercell of 216 atoms with the same length along the line. Forces are under 0.02 eV/Å, with the atoms over 11 Å across the line from the defect held, on a 1×1×2 k-mesh that is shifted by a quarter step. Half-shifted meshes of 2×2×7 and 3×3×7 in the two cells, run from the same moments with no new search, change PBEsol's binding by -0.03 eV, which is added to each method's value. They also decide between places within 0.08 eV.", "search": "At the core the learned potential PET-MAD made 29 relaxations, from unlike sites and from random leaps. DFT relaxed 5 structures: the lowest of those and some sites picked for their strain or bonding. The perfect crystal was searched likewise, with 1 in DFT.", "known_errors": "This kind of calculation narrowly missed its check against measurements. r²SCAN gave 9 of 13 bindings within a factor of 1.5 (median error 18%), while H in Al, N in Fe, O in Ta and Ag in Al were 36 to 70% too weak. Differences between like cases had 13 of 16 signs right, but a median error of 53%, where 50% was allowed. That covers only the hosts Al, Fe, Ni, Cu, Ag, Ta and W. In a test with embedded-atom potentials, this cell bound a vacancy 1% more strongly in W and 7% more strongly in Fe than a cell over twice as wide. In 5 DFT repeats, a line at least half as long again changed the binding by 0.015 eV (3%) on average. In 11 random cases, a search twice as wide and from another seed changed none by over 0.03 eV (3%). On nine bindings in Al, Cu, Mo and W, eight of them in smaller cells, r²SCAN in VASP differed by 0.012 eV (2%) on average, and by at most 0.035 eV (9%). On 27 in Al, Nb and Ta it differed by 0.029 eV (4%) on average, and most for Fe, whose moments differed too: by 0.12 eV (14%) in Ta, and by 0.23 eV in Nb, where our DFT code found no binding. In 58 tests of r²SCAN, PBEsol and RPBE on small cells, these settings gave forces within 0.5% of those at 600 eV with the default cores.", "binding_energy_eV": {"PBEsol": 0.04, "r²SCAN": 0.04, "RPBE": 0.06}, "agreement": "All find attraction. They span 0.02 eV, or 43% of their mean size.", "by_place": {"about": "PBEsol's binding at each unlike place that it relaxed, on the relaxations' mesh, plus the finer meshes' change of the best place's binding. So the other rows can be 0.1 eV off.", "columns": ["x from the core's middle (Å)", "y", "the clean site's volume (% over the crystal's)", "nearest atoms", "binding (eV)"], "rows": [[2.6, 1.5, 0.6, "12 Ta at 2.83–3.27 Å", 0.04], [-9.6, -10.2, 0.1, "14 Ta at 2.89–3.31 Å", -0.04, "between the dislocations"], [-0.2, 1.5, 2.5, "12 Ta at 2.84–3.36 Å", -0.08], [-1.6, -1.0, 2.4, "12 Ta at 2.84–3.33 Å", -0.1], [-1.6, -5.6, -0.3, "14 Ta at 2.87–3.49 Å", -0.15]]}, "structures_in_PBEsol": {"about": "Of the main states. Atoms are given in Å from the guest, with z along the line, and at the core y normal to {110}. The crystal's nearest neighbours are 2.84 Å apart. A Löwdin charge depends on its basis, and suits only a comparison of the two places.", "clean_core": {"atoms_unlike_the_crystal's_by_common_neighbour_analysis_in_2.84_ang_of_line": {"other": 3}}, "at_the_core": {"ang_from_the_core's_middle": 3.0, "clean_site's_Voronoi_volume_percent_over_the_crystal's": 0.6, "nearest_atoms": "12 Ta at 2.83–3.27 Å", "ang_off_its_site": 0.1, "host_atoms_that_moved_over_0.3_bonds": 0, "Lowdin_charge_e": -0.73, "moment_added_to_the_cell_muB": 0.0, "atoms": ["In 0.00 0.00 0.00", "Ta 1.30 2.36 -0.87", "Ta 2.69 -0.06 0.88", "Ta -0.13 -0.04 2.86", "Ta -0.11 -0.09 -2.86", "Ta -1.49 -2.44 0.36", "Ta -2.86 -0.06 -0.33", "Ta 1.17 -2.42 -1.34", "Ta -1.50 2.24 1.34", "Ta 1.19 -2.38 1.54", "Ta -1.46 2.23 -1.53", "Ta 2.57 -0.07 -1.99", "Ta 1.23 2.27 2.00", "Ta -1.54 -2.50 -2.51", "Ta -2.93 -0.07 2.54"]}, "in_the_perfect_crystal": {"nearest_atoms": "14 Ta at 2.89–3.29 Å", "ang_off_its_site": 0.0, "host_atoms_that_moved_over_0.3_bonds": 0, "Lowdin_charge_e": -0.74, "moment_added_to_the_cell_muB": 0.0, "atoms": ["In 0.00 0.00 0.00", "Ta 0.00 0.00 2.89", "Ta 0.00 0.00 -2.89", "Ta -1.38 2.39 0.98", "Ta 1.38 -2.39 -0.98", "Ta 2.76 0.00 0.98", "Ta -2.76 0.00 -0.98", "Ta 1.39 2.39 -0.99", "Ta -1.39 -2.39 0.99", "Ta -1.34 -2.32 -1.89", "Ta 1.34 2.33 1.89", "Ta 1.34 -2.33 1.89", "Ta -1.34 2.33 -1.89", "Ta -2.69 0.00 1.90", "Ta 2.69 0.00 -1.90"]}}, "run_times": ["PBEsol relaxation of the host alone in the dipole's cell, with a search for lower electronic states, in our DFT code (405 atoms): 93 s on one H100.", "a search of a defect's sites and shapes, with the learned potential PET-MAD, 2 runs (216 to 405 atoms): 101 to 120 s each on 16 vCPUs (AMD EPYC).", "PBEsol relaxation of the defect in the dipole's cell, with a search for lower electronic states, in our DFT code, 5 runs (405 atoms): 80 to 87 s each on one H100.", "PBEsol single point of the host alone in the dipole's cell, on a finer mesh, in our DFT code (405 atoms): 29 s on one H200.", "PBEsol single point of the defect in the dipole's cell, on a finer mesh, in our DFT code (405 atoms): 29 s on one H100.", "r²SCAN single point of the defect in the dipole's cell, with a search for lower electronic states, in our DFT code (405 atoms): 124 s on one H100.", "r²SCAN single point of the host alone in the dipole's cell, with a search for lower electronic states, in our DFT code (405 atoms): 117 s on one H200.", "RPBE single point of the defect in the dipole's cell, with a search for lower electronic states, in our DFT code (405 atoms): 68 s on one H100.", "RPBE single point of the host alone in the dipole's cell, with a search for lower electronic states, in our DFT code (405 atoms): 63 s on one H200.", "PBEsol relaxation of the host alone in the perfect supercell, with a search for lower electronic states, in our DFT code (216 atoms): 680 s on 16 vCPUs (AMD EPYC).", "PBEsol relaxation of the defect in the perfect supercell, with a search for lower electronic states, in our DFT code (216 atoms): 28 s on one H100.", "PBEsol single point of the host alone in the perfect supercell, on a finer mesh, in our DFT code (216 atoms): 20 s on one H200.", "PBEsol single point of the defect in the perfect supercell, on a finer mesh, in our DFT code (216 atoms): 20 s on one H100.", "r²SCAN single point of the defect in the perfect supercell, with a search for lower electronic states, in our DFT code (216 atoms): 42 s on one H100.", "r²SCAN single point of the host alone in the perfect supercell, with a search for lower electronic states, in our DFT code (216 atoms): 1,587 s on 16 vCPUs (AMD EPYC).", "RPBE single point of the defect in the perfect supercell, with a search for lower electronic states, in our DFT code (216 atoms): 25 s on one H100.", "RPBE single point of the host alone in the perfect supercell, with a search for lower electronic states, in our DFT code (216 atoms): 688 s on 16 vCPUs (AMD EPYC)."]}